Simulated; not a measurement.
{"formula": "NaEuP2S6", "space_group": "P-1", "property": "plasma frequency and Fermi velocity", "method": {"name": "r²SCAN", "program": "The DFT code and BoltzTraP2 26.3.1", "known_error": "In our tests on 28 metals, its plasma frequencies missed the measured ones by 13% in the median and were mostly too high, most of all in the magnets Fe and FeSn, at 1.7 and 2.6 times the measured."}, "notes": ["BoltzTraP2 interpolated the bands from 618 irreducible k-points. The sums over the Fermi surface are at 300 K, without spin–orbit coupling. The plasma frequency is Drude's, unscreened. All electrons are taken to have one mean free path λ, which isn't calculated. Correlations that make electrons heavier are left out.", "r²SCAN puts europium's filled 4f states too high, so the real crystal may be a semiconductor, with no Fermi surface.", "These are the figures of the magnetic order that is given, and can change much with that order.", "The remaining notes are on the crystal's structure and ground state.", "r²SCAN can make the volume of a compound of divalent Eu 5% too small.", "r²SCAN can choose the wrong magnetic order in a metal."], "caution": "The crystal's structure or ground state is in some doubt; see the notes after the results.", "structure": {"cell": {"a": 7.038, "b": 7.313, "c": 9.228, "alpha": 87.45, "beta": 87.35, "gamma": 88.48}, "sites": [["Na", "2i", 0.0278, 0.1019, 0.211], ["Eu", "2i", 0.4862, 0.6168, 0.2496], ["P", "2i", 0.145, 0.5385, 0.5339], ["P", "2i", 0.4359, 0.8914, 0.9363], ["S", "2i", 0.1299, 0.5375, 0.7522], ["S", "2i", 0.1949, 0.7843, 0.435], ["S", "2i", 0.2084, 0.8012, 0.0595], ["S", "2i", 0.3255, 0.3394, 0.4592], ["S", "2i", 0.3567, 0.3081, 0.0647], ["S", "2i", 0.3725, 0.0088, 0.7431]], "relaxed_in": "r²SCAN", "starting_structure": "a guess, made by putting other elements into another crystal's structure, and relaxing or resizing it with learned potentials"}, "values": {"plasma_frequency_eV": 0.55, "rms_fermi_velocity_1e5_m_per_s": 0.66, "resistivity_times_mean_free_path_1e-16_ohm_m2": 127, "lowest_plasma_frequency_eV": 0.35, "highest_plasma_frequency_eV": 0.74, "resistivity_times_mean_free_path_along_best_axis_1e-16_ohm_m2": 78.3, "resistivity_times_mean_free_path_along_worst_axis_1e-16_ohm_m2": 231, "spin_polarisation_of_current_percent": 98}, "ground_state": {"method": "r²SCAN", "program": "dft", "energy_above_hull_meV_per_atom": 17, "magnetic_order": "ferromagnetic"}, "notes_on_the_results": {"notes": ["The plasma frequency is 0.74 eV at 9° from [11−1], 0.49 at 10° from [101] and 0.35 at 18° from [1−10], with a root mean square of 0.55.", "The resistivity times λ is 78.3 × 10⁻¹⁶ Ω m² at 8° from [11−1], 152 at 15° from [101] and 231 at 15° from [1−10], with a harmonic mean of 127.", "The mean plasma frequency is 0.55 eV for the majority spin and 0.05 eV for the minority spin, which add in squares. In these sums the two spins have 0.63 and 0.00 states per eV and atom. With one relaxation time, the current's spin polarisation is 98%, in favour of the majority spin.", "The remaining notes are on the crystal's structure and ground state.", "r²SCAN puts europium's filled 4f states too high, which often closes a gap, and then makes its magnetic order unreliable. In that functional the crystal's electrons nearly fill whole bands, so the real one may well be a semiconductor."]}, "run_times": {"this_property": ["r²SCAN single point with band energies, 6 runs (20 atoms, 256 k-points, spin-polarised): from 76 s (bands at 226 k-points) to 4.8 min (bands at 320 k-points) on 16 vCPUs, summing to 16 min.", "BoltzTraP2, band interpolation and Boltzmann transport, 3 runs (20 atoms, 13 bands): from 3 s (82 irreducible k-points) to 4 s (618 irreducible k-points) on 4 vCPUs (AMD EPYC), summing to 11 s.", "Together these used 4.3 vCPU-hours."]}}